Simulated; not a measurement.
{"series": "Adsorption of light diatomic gases on hydroxylated wurtzite ZnO(10-10), with 3.0 terminal OH, 3.0 bridging OH and 3.0 H₂O per nm²", "what_changes": "the molecule", "about": "These values are gathered from the members' own records, and the series may have further members that aren't given here. A pair of members is compared in the methods that have both. The methods disagree on it if two put it in opposite orders, each by more than any stated margin, and it's otherwise too close to tell if one is within that margin. Signs are counted likewise. A percentage is null where the mean size is within the margin. Agreement between methods doesn't show that they're right.", "quantities": [{"quantity": "adsorption energy, in eV", "methods_and_checks": ["Plane-wave PAW DFT, with one adsorbate in a periodic slab's cell. A learned potential proposed the poses, r²SCAN+rVV10 relaxed the best, and the other functionals took its lowest structure, which they relaxed again on metals and left as it was elsewhere, so another form may be lower in them. Each value is for the lowest structure found in which the adsorbate stays whole, counted from the clean slab and the free adsorbate, and is negative for binding. A member that reacted in every start, or in effect in its lowest structure, is missing. Reactions weren't searched for and no barrier was calculated, so a member with no remark on a lower product may be only metastable too. Members can also differ in their cell, as each one's coverage shows, and unlike surfaces in their slab's thickness and in how fully they're ended."], "members": [{"member": "H2", "note": "0.7 per nm²; no bond to the surface; its class is unchecked against measurements", "r²SCAN+rVV10": -0.09, "rev-vdW-DF2": -0.07, "RPBE-D3": -0.12, "HSE06-D3": -0.1, "ωB97M-V": -0.1}, {"member": "N2", "note": "0.7 per nm²; no bond to the surface; its class is unchecked against measurements", "r²SCAN+rVV10": -0.18, "rev-vdW-DF2": -0.13, "RPBE-D3": -0.17, "HSE06-D3": -0.17, "ωB97M-V": -0.17}, {"member": "CO", "note": "0.7 per nm²; no bond to the surface; the search also met a lower product of a reaction, at -0.32 eV in r²SCAN+rVV10; its class is unchecked against measurements", "r²SCAN+rVV10": -0.23, "rev-vdW-DF2": -0.16, "RPBE-D3": -0.2, "HSE06-D3": -0.21, "ωB97M-V": -0.21}, {"member": "NO", "note": "0.7 per nm²; no bond to the surface; its class is unchecked against measurements", "r²SCAN+rVV10": -0.25, "rev-vdW-DF2": -0.17, "RPBE-D3": -0.18, "HSE06-D3": -0.15, "ωB97M-V": -0.19}, {"member": "O2", "note": "0.7 per nm²; no bond to the surface; its class is unchecked against measurements", "r²SCAN+rVV10": -0.19, "rev-vdW-DF2": -0.12, "RPBE-D3": -0.13, "HSE06-D3": -0.12, "ωB97M-V": -0.16}], "agreement": {"margin": 0.05, "all methods": {"on_each_member's_sign": {"agree": 5, "disagree": 0}, "on_each_pair's_order": {"agree": 1, "disagree": 0, "too_close_to_tell": 9}}, "rev-vdW-DF2 against r²SCAN+rVV10": {"on_each_member's_sign": {"agree": 5, "disagree": 0}, "on_each_pair's_order": {"agree": 3, "disagree": 0, "too_close_to_tell": 7}, "mean_difference": 0.058, "mean_absolute_difference_as_percent_of_the_mean_size": 30.9, "mean_absolute_difference_in_changes_between_members_as_percent_of_their_mean_size": 37.8}, "RPBE-D3 against r²SCAN+rVV10": {"on_each_member's_sign": {"agree": 5, "disagree": 0}, "on_each_pair's_order": {"agree": 2, "disagree": 0, "too_close_to_tell": 8}, "mean_difference": 0.028, "mean_absolute_difference_as_percent_of_the_mean_size": 21.3, "mean_absolute_difference_in_changes_between_members_as_percent_of_their_mean_size": 67.6}, "HSE06-D3 against r²SCAN+rVV10": {"on_each_member's_sign": {"agree": 5, "disagree": 0}, "on_each_pair's_order": {"agree": 2, "disagree": 0, "too_close_to_tell": 8}, "mean_difference": 0.038, "mean_absolute_difference_as_percent_of_the_mean_size": 22.3, "mean_absolute_difference_in_changes_between_members_as_percent_of_their_mean_size": 75.7}, "ωB97M-V against r²SCAN+rVV10": {"on_each_member's_sign": {"agree": 5, "disagree": 0}, "on_each_pair's_order": {"agree": 4, "disagree": 0, "too_close_to_tell": 6}, "mean_difference": 0.022, "mean_absolute_difference_as_percent_of_the_mean_size": 13.8, "mean_absolute_difference_in_changes_between_members_as_percent_of_their_mean_size": 43.2}}}]}